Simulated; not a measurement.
{"formula": "Mg11Rh2", "space_group": "I-43m", "property": "orbital make-up of the electronic states", "method": {"name": "r²SCAN, with Löwdin's projections of the states", "program": "our DFT code", "known_error": "In our tests on 61 crystals, our DFT code and VASP agreed within 0.05 eV on a centre and 1 point on a share nine times in ten, but another choice of orbitals often changes a share by 10 to 60% of itself, and typically moves a centre by 0.1 eV, or by 0.3 for an early metal's d and 0.7 for a metal's p."}, "notes": ["Our DFT code projects the states on free atoms' orbitals, made orthogonal by Löwdin's method, and our own script averages over energy, so counts and shares are approximate.", "A shell's centre is the mean energy of the middle 80% of its filled states, over all its element's atoms, and its marks are the means around their 10% and 90% points. Its count includes its share of the bonds, so a formally empty shell has one too.", "Energies are from the Fermi level, and states are counted down to −12 eV. A shell may have gaps between its marks, so its centre is a mean and needn't be a level. Weight in a distant band can pull a mark far out, and the centre too.", "Densities of states are of both spins, and are converged to about 5%, except beside narrow peaks and in dips. Those at the Fermi level are averaged over about 0.1 eV, so beside a steep edge they take in its tail."], "caution": "Some of these results are doubtful; see the notes after them.", "structure": {"cell": {"a": 10.018}, "sites": [["Mg", "8c", 0.0999, 0.0999, 0.0999], ["Mg", "12e", 0.3482, 0, 0], ["Mg", "24g", 0.197, 0.197, 0.557], ["Rh", "8c", 0.3353, 0.3353, 0.3353]], "relaxed_in": "r²SCAN", "starting_structure": "a guess, made by putting other elements into another crystal's structure, and relaxing or resizing it with learned potentials"}, "values": {"filled_shells": {"Rh 4d": {"electrons_per_atom": 9.0, "centre_eV": -1.96, "lower_mark_eV": -2.9, "upper_mark_eV": -1.0}}, "states_at_the_fermi_level_per_eV_per_atom": 0.45, "mean_states_per_eV_per_atom_in_ranges_from_the_fermi_level": {"−1.5 to 0 eV": 0.54, "−0.3 to 0 eV": 0.58, "0 to 0.3 eV": 0.28, "0 to 1.5 eV": 0.27}, "shares_at_the_fermi_level_percent": {"Rh 4d": 16, "the rest": 84}, "states_at_the_fermi_level_per_eV_per_atom_of_its_element": {"Rh 4d": 0.47}}, "ground_state": {"method": "r²SCAN", "program": "our DFT code", "energy_above_hull_meV_per_atom": 6, "magnetic_order": "none"}, "notes_on_the_results": {"notes": ["Within 1.5 eV of the Fermi level the density of states, per eV and atom and averaged over about 0.1 eV, is highest (0.65) at −1.40 eV. Within 1.5 eV of the Fermi level it is lowest (0.15) at +0.55 eV.", "The rest of the states lies in shells that aren't named, such as most elements' outer s, or in no orbital, as between the atoms. At the Fermi level it is so large that the named shells are a poor description. Most metals' empty p shells aren't projected on, so their neighbours' counts and shares take in part of that weight."]}, "run_times": {"this_property": ["Our DFT code, r²SCAN single point with density of states (26 atoms, 5×5×5 k-mesh, 10×10×10 k-mesh for the density of states): 1.7 min on 16 vCPUs (Intel Xeon)."]}}